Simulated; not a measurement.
{"formula": "Sm3BiO3", "space_group": "C2/m", "property": "band gap", "method": {"name": "HSE06, without phonons or spin–orbit coupling, but for the values that name the coupling", "program": "our DFT code", "known_error": "We have no test on a narrow gap among heavy atoms with 4f electrons in the core, and in our tests on 56 compounds of Tl, Pb or Bi, HSE06 without spin–orbit coupling missed the measured gap by 0.5 eV on average, and was usually too wide."}, "notes": ["HSE06's band edges were sought on its k-mesh, at points where the ground state's bands lie at or near their edges, and where its own levels pointed to a narrower gap. So a place that symmetry doesn't fix is usually taken from those bands, and is only rough.", "Real 4f levels can lie within the gap, and absorb light below it.", "Coordinates of k are in the reciprocal axes of the conventional cell.", "The remaining notes are on the crystal's structure and ground state.", "Sm is calculated as trivalent, with its 4f electrons held in the core, so their moment and levels are left out. Its PAW file is pslibrary's, regenerated with an added f projector that was set by agreement with VASP.", "Sm's empty 4f level may really lie below the conduction band, and narrow the gap.", "The ground state's values with spin–orbit coupling are our DFT code's without it, plus the changes that VASP finds in r²SCAN, since our DFT code can't add it with our PAW files that hold 4f electrons in the core."], "caution": "The crystal's structure or ground state is in some doubt; see the notes after the results.", "values": {"band_gap_eV": 0.77, "gap_type": "indirect", "valence_top_at": "zone-boundary point k = (0, 0, 0.5)", "conduction_bottom_at": "near k = (1, 0.3, 0)", "least_direct_gap_eV": 1.12, "least_direct_gap_at": "Γ", "band_gap_with_spin_orbit_eV": 0.66, "least_direct_gap_with_spin_orbit_eV": 1.0}, "structure": {"cell": {"a": 13.465, "b": 4.004, "c": 12.017, "beta": 118.73}, "sites": [["Sm", "4i", 0.1211, 0, 0.4402], ["Sm", "4i", 0.1294, 0, 0.9017], ["Sm", "4i", 0.3475, 0, 0.7953], ["Bi", "4i", 0.3791, 0, 0.3193], ["O", "4i", 0.0632, 0, 0.1978], ["O", "4i", 0.3106, 0, 0.5907], ["O", "4i", 0.3394, 0, 0.9882]], "relaxed_in": "r²SCAN", "starting_structure": "a guess, made by putting other elements into another crystal's structure, and relaxing or resizing it with learned potentials"}, "ground_state": {"method": "r²SCAN", "program": "our DFT code", "energy_above_hull_meV_per_atom": 18, "band_gap_eV": 0.53, "band_gap_with_spin_orbit_eV": 0.42, "magnetic_order_without_4f_moments": "none"}, "notes_on_the_results": {"notes": ["The gap with spin–orbit coupling is HSE06's, less the 0.11 eV that the coupling takes from the gap in VASP's r²SCAN on this structure. That is only an estimate, and may be too wide, since VASP's band edges weren't searched for. The least direct gap with it is estimated in the same way. The coupling can't be added in our DFT code, since our PAW files with 4f electrons in the core are only scalar-relativistic.", "The coupling changes the ground state's gap by at most a third, and on average narrows its direct gaps by under a third of the least one, so the bands are taken not to be inverted by it.", "The remaining notes are on the crystal's structure and ground state.", "The ground state's band edges weren't searched for again with spin–orbit coupling, so its gap with that may be too wide."]}, "run_times": {"this_property": ["Our DFT code, HSE06 single point with band energies (14 atoms, 54 k-points, bands at 7 k-points): 3.8 min on 16 vCPUs (AMD EPYC)."]}}